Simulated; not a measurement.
{"series": "Ideal strengths of rock-salt CaO", "what_changes": "the load", "about": "These values are gathered from the members' own records, and the series may have further members that aren't given here. A pair of members is compared in the methods that have both. The methods disagree on it if two put it in opposite orders, each by more than any stated margin, and it's otherwise too close to tell if one is within that margin. Signs are counted likewise. A percentage is null where the mean size is within the margin. Agreement between methods doesn't show that they're right.", "quantities": [{"quantity": "the peak stress, in GPa", "methods_and_checks": [{"for": ["tension along [1 0 0]", "tension along [1 1 0]", "tension along [1 1 1]"], "about": "The ideal strength is the first peak of the true stress against the engineering strain, along a path that keeps the cell's periodicity and the symmetry that the load leaves. It is an upper bound for a crystal with no defects, and real ones usually fail far below it. Each functional followed its own path in VASP 6.6.1 (a patched build), but any value of HSE06's is an estimate from a single point. On the cases calculated so far, the main method missed its check against published measurements, most of them taken from abstracts or at second hand: the limit in tension should be at least the strength of the best whiskers, nanowires and sheets, and was 2.4 times that at the median of 31 axes. But it was over 10% below in 5, mostly fcc metals along [1 1 0], whose measurements are themselves doubtful. Over all, the order was right in 84% of the pairs whose measurements differ by over 30%."}, {"for": ["shear on (0 0 1) along [1 1 0]", "shear on (1 1 0) along [1 -1 0]", "shear on (1 1 1) along [1 1 -2]"], "about": "The ideal strength is the first peak of the true stress against the engineering strain, along a path that keeps the cell's periodicity and the symmetry that the load leaves. It is an upper bound for a crystal with no defects, and real ones usually fail far below it. Each functional followed its own path in VASP 6.6.1 (a patched build), but any value of HSE06's is an estimate from a single point. On the cases calculated so far, the main method missed its check against published measurements, most of them taken from abstracts or at second hand: a crystal's lowest limit in shear differed from the stress at an indenter's first pop-in by 38% (1.9 GPa) at the median of 22 crystals, and was the higher in 12, and the order was right in 83% of the pairs whose measurements differ by over 30%."}], "members": [{"member": "tension along [1 0 0]", "note": "In r²SCAN the path becomes unstable at about 8.6% strain and 10.5 GPa, which is 81% of its highest stress, by a soft phonon at Γ. Beyond that the crystal would leave this path. It may fail there, or turn into a less symmetric form that carries more, which wasn't followed.", "r2SCAN": 13.0, "PBEsol": 12.5, "RPBE": 8.93, "HSE06": 11.9}, {"member": "tension along [1 1 0]", "note": "In r²SCAN the path becomes unstable at about 15.1% strain and 20.4 GPa, which is 81% of its highest stress, by a soft phonon at Γ. Beyond that the crystal would leave this path. It may fail there, or turn into a less symmetric form that carries more, which wasn't followed.", "r2SCAN": 25.2, "PBEsol": 24.5, "RPBE": 18.8, "HSE06": 24.2}, {"member": "tension along [1 1 1]", "note": "In r²SCAN the path becomes unstable at about 17.5% strain and 34.8 GPa, which is 62% of its highest stress, by a soft phonon at q = (0, 0.5, -0.5). Beyond that the crystal would leave this path. It may fail there, or turn into a less symmetric form that carries more, which wasn't followed.", "r2SCAN": 55.7, "PBEsol": 53.7, "RPBE": 44.7, "HSE06": 55.7}, {"member": "shear on (0 0 1) along [1 1 0]", "r2SCAN": 13.6, "PBEsol": 13.2, "RPBE": 12.1, "HSE06": 13.8}, {"member": "shear on (1 1 0) along [1 -1 0]", "note": "In r²SCAN the path becomes unstable at about 12.2% strain and 8.91 GPa, which is 72% of its highest stress, by a soft phonon at Γ. Beyond that the crystal would leave this path. It may fail there, or turn into a less symmetric form that carries more, which wasn't followed.", "r2SCAN": 12.3, "PBEsol": 11.9, "RPBE": 8.39, "HSE06": 11.4}, {"member": "shear on (1 1 1) along [1 1 -2]", "note": "In r²SCAN the path becomes unstable at about 19.2% strain and 15.2 GPa, which is 68% of its highest stress, by a soft phonon at Γ. Beyond that the crystal would leave this path. It may fail there, or turn into a less symmetric form that carries more, which wasn't followed.", "r2SCAN": 22.3, "PBEsol": 21.6, "RPBE": 16.1, "HSE06": 21.2}], "agreement": {"margin": 0.2, "all methods": {"on_each_member's_sign": {"agree": 6, "disagree": 0}, "on_each_pair's_order": {"agree": 15, "disagree": 0}}, "PBEsol against r2SCAN": {"on_each_member's_sign": {"agree": 6, "disagree": 0}, "on_each_pair's_order": {"agree": 15, "disagree": 0}, "mean_difference": -0.783, "mean_absolute_difference_as_percent_of_the_mean_size": 3.3, "mean_absolute_difference_in_changes_between_members_as_percent_of_their_mean_size": 3.5}, "RPBE against r2SCAN": {"on_each_member's_sign": {"agree": 6, "disagree": 0}, "on_each_pair's_order": {"agree": 15, "disagree": 0}, "mean_difference": -5.51, "mean_absolute_difference_as_percent_of_the_mean_size": 23.3, "mean_absolute_difference_in_changes_between_members_as_percent_of_their_mean_size": 21.8}, "HSE06 against r2SCAN": {"on_each_member's_sign": {"agree": 6, "disagree": 0}, "on_each_pair's_order": {"agree": 15, "disagree": 0}, "mean_difference": -0.65, "mean_absolute_difference_as_percent_of_the_mean_size": 3.0, "mean_absolute_difference_in_changes_between_members_as_percent_of_their_mean_size": 3.8}}}, {"quantity": "the strain at the peak, in per cent", "methods_and_checks": [{"for": ["tension along [1 0 0]", "tension along [1 1 0]", "tension along [1 1 1]"], "about": "The ideal strength is the first peak of the true stress against the engineering strain, along a path that keeps the cell's periodicity and the symmetry that the load leaves. It is an upper bound for a crystal with no defects, and real ones usually fail far below it. Each functional followed its own path in VASP 6.6.1 (a patched build), but any value of HSE06's is an estimate from a single point. On the cases calculated so far, the main method missed its check against published measurements, most of them taken from abstracts or at second hand: the limit in tension should be at least the strength of the best whiskers, nanowires and sheets, and was 2.4 times that at the median of 31 axes. But it was over 10% below in 5, mostly fcc metals along [1 1 0], whose measurements are themselves doubtful. Over all, the order was right in 84% of the pairs whose measurements differ by over 30%."}, {"for": ["shear on (0 0 1) along [1 1 0]", "shear on (1 1 0) along [1 -1 0]", "shear on (1 1 1) along [1 1 -2]"], "about": "The ideal strength is the first peak of the true stress against the engineering strain, along a path that keeps the cell's periodicity and the symmetry that the load leaves. It is an upper bound for a crystal with no defects, and real ones usually fail far below it. Each functional followed its own path in VASP 6.6.1 (a patched build), but any value of HSE06's is an estimate from a single point. On the cases calculated so far, the main method missed its check against published measurements, most of them taken from abstracts or at second hand: a crystal's lowest limit in shear differed from the stress at an indenter's first pop-in by 38% (1.9 GPa) at the median of 22 crystals, and was the higher in 12, and the order was right in 83% of the pairs whose measurements differ by over 30%."}], "members": [{"member": "tension along [1 0 0]", "note": "In r²SCAN the path becomes unstable at about 8.6% strain and 10.5 GPa, which is 81% of its highest stress, by a soft phonon at Γ. Beyond that the crystal would leave this path. It may fail there, or turn into a less symmetric form that carries more, which wasn't followed.", "r2SCAN": 17.5, "PBEsol": 17.5, "RPBE": 17.5}, {"member": "tension along [1 1 0]", "note": "In r²SCAN the path becomes unstable at about 15.1% strain and 20.4 GPa, which is 81% of its highest stress, by a soft phonon at Γ. Beyond that the crystal would leave this path. It may fail there, or turn into a less symmetric form that carries more, which wasn't followed.", "r2SCAN": 30.0, "PBEsol": 30.0, "RPBE": 27.5}, {"member": "tension along [1 1 1]", "note": "In r²SCAN the path becomes unstable at about 17.5% strain and 34.8 GPa, which is 62% of its highest stress, by a soft phonon at q = (0, 0.5, -0.5). Beyond that the crystal would leave this path. It may fail there, or turn into a less symmetric form that carries more, which wasn't followed.", "r2SCAN": 42.5, "PBEsol": 42.5, "RPBE": 40.0}, {"member": "shear on (0 0 1) along [1 1 0]", "r2SCAN": 28.0, "PBEsol": 28.0, "RPBE": 24.5}, {"member": "shear on (1 1 0) along [1 -1 0]", "note": "In r²SCAN the path becomes unstable at about 12.2% strain and 8.91 GPa, which is 72% of its highest stress, by a soft phonon at Γ. Beyond that the crystal would leave this path. It may fail there, or turn into a less symmetric form that carries more, which wasn't followed.", "r2SCAN": 24.5, "PBEsol": 24.5, "RPBE": 24.5}, {"member": "shear on (1 1 1) along [1 1 -2]", "note": "In r²SCAN the path becomes unstable at about 19.2% strain and 15.2 GPa, which is 68% of its highest stress, by a soft phonon at Γ. Beyond that the crystal would leave this path. It may fail there, or turn into a less symmetric form that carries more, which wasn't followed.", "r2SCAN": 42.0, "PBEsol": 42.0, "RPBE": 42.0}], "agreement": {"margin": 2.0, "all methods": {"on_each_member's_sign": {"agree": 6, "disagree": 0}, "on_each_pair's_order": {"agree": 12, "disagree": 0, "too_close_to_tell": 3}}, "PBEsol against r2SCAN": {"on_each_member's_sign": {"agree": 6, "disagree": 0}, "on_each_pair's_order": {"agree": 13, "disagree": 0, "too_close_to_tell": 2}, "mean_difference": 0.0, "mean_absolute_difference_as_percent_of_the_mean_size": 0.0, "mean_absolute_difference_in_changes_between_members_as_percent_of_their_mean_size": 0.0}, "RPBE against r2SCAN": {"on_each_member's_sign": {"agree": 6, "disagree": 0}, "on_each_pair's_order": {"agree": 12, "disagree": 0, "too_close_to_tell": 3}, "mean_difference": -1.42, "mean_absolute_difference_as_percent_of_the_mean_size": 4.6, "mean_absolute_difference_in_changes_between_members_as_percent_of_their_mean_size": 15.3}}}]}